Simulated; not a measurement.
{"formula": "CoSc6Se5", "space_group": "C2/m", "property": "Bader charges", "method": {"name": "r²SCAN, with Bader's analysis of the density", "program": "our DFT code", "known_error": "In our tests on over 100 crystals, our DFT code's and VASP's mean charges of an element differed by 0.01 e in the median, and by about 0.3 e at most, in perchlorates, where our DFT code's match a calculation with all the electrons."}, "notes": ["A Bader charge is not an oxidation state: in a salt it's usually smaller, and in an alloy it also counts how the atoms share the space.", "Our own script averages the atoms' charges, and gives any maximum of the density on a bond between two like atoms of a non-metal or metalloid to those atoms.", "Electrons between the atoms, as in an electride, count as an atom's unless the density has a maximum there.", "The remaining notes are on the crystal's structure and ground state.", "r²SCAN can give a metal moments that are too large, or that the real one lacks, and can choose the wrong order."], "structure": {"cell": {"a": 6.715, "b": 11.639, "c": 6.7, "beta": 110.04}, "sites": [["Co", "2a", 0, 0, 0], ["Sc", "4i", 0.2219, 0, 0.7684], ["Sc", "8j", 0.2196, 0.1488, 0.223], ["Se", "2d", 0, 0.5, 0.5], ["Se", "4g", 0, 0.335, 0], ["Se", "4h", 0, 0.1749, 0.5]], "relaxed_in": "r²SCAN", "starting_structure": "a guess, made by putting other elements into another crystal's structure, and relaxing or resizing it with learned potentials"}, "values": {"mean_charges_e": {"Co": -2.44, "Sc": 1.58, "Se": -1.41}, "mean_basin_volumes_Å3": {"Co": 26.9, "Sc": 11.6, "Se": 29.9}}, "ground_state": {"method": "r²SCAN", "program": "our DFT code", "energy_above_hull_meV_per_atom": 0, "magnetic_order": "antiferromagnetic"}, "run_times": {"this_property": ["Our DFT code, r²SCAN single point with Bader charges (24 atoms, 245 k-points, spin-polarised): 2.2 min on 16 vCPUs (AMD EPYC)."]}}